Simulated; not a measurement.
{"property": "energy of slip along a plane", "host": "IrAl", "host_structure": "B2", "slip": "slip by [0 0 1] on (1 1 0)", "condition": "+2% of biaxial strain", "series": ["The slip by [0 0 1] on (1 1 0) in B2 IrAl, by biaxial strain"], "definition": "It's the generalised stacking-fault energy: the excess over the perfect crystal, for each unit of area, as the crystal above a plane slips on that below. Its highest value is the unstable fault energy, and isn't a dislocation's Peierls barrier. On the straight path the atoms and the cell relax only along the normal. Its second half mirrors its first. On the free path they also relax sideways, at right angles to the vector. No atom relaxes along the vector, and the plane keeps its smallest cell, so a lower route may exist. The strain lies in the fault's plane, and the crystal is free along the normal.", "method": "r²SCAN, with plane waves and PAW, in a leaning periodic cell of 22 atoms with no vacuum, and one slip plane in its 23 Å. The learned potential PET-MAD mapped 121 shifts, up to 1.1 Å to either side of the straight path, in the unstrained neutral crystal. Its lowest route gave the free path's starts. The plane waves faded out smoothly about a cutoff of 570 eV, with Gaussian smearing of 0.2 eV, and energies are taken to zero width. It was relaxed on 11×8×1 (generalised) k-points, and its energy is on 18×13×2 (generalised). The DFT code's search for lower electronic states ran on each final structure, and included magnetic ones. PBEsol, RPBE and LDA repeated the highest points as single points on r²SCAN's structures, at 330, 330 and 330 eV. The structures were scaled by 0.999 for PBEsol, 1.013 for RPBE and 0.992 for LDA, which brings the pure host to that functional's own volume. There is no spin–orbit coupling, and no vibration or temperature. Neighbours are listed out to 3.16 Å, or to 1.22 times the nearest one's distance if that is more.", "known_errors": "The energy of slip hasn't been checked against measurements. Cells half as long again moved six curves' tops by 0.3% on average. A search on a wider grid, with about four times the points, found no lower unbroken path for any of 20 curves drawn at random. The effect of strain or of carriers hasn't been checked against measurements.", "geometry_r2SCAN": {"vector_in_the_printed_cells_ang": [-3.054, 0.0, 0.0], "its_length_ang": 3.054, "gap_between_the_atomic_planes_ang": 2.083}, "straight_path": {"highest_energy_mJ_per_m2": {"r2SCAN": 2004, "PBEsol": 1911, "RPBE": 1665, "LDA": 1929}, "agreement": "The methods agree on the sign. They span 339, or 18% of their mean size.", "its_share_of_the_vector": 0.5, "steepest_slope_r2SCAN_GPa": 20.77, "curve_r2SCAN": {"share_of_the_vector": [0.083, 0.167, 0.25, 0.333, 0.417, 0.5], "energy_mJ_per_m2": [188, 634, 1154, 1610, 1905, 2004], "restoring_stress_GPa": [13.83, 19.87, 19.6, 14.96, 7.71, 0.0], "expansion_along_the_normal_ang": [0.04, 0.12, 0.21, 0.3, 0.37, 0.39], "shortest_distance_across_the_plane_ang": ["Al–Ir 2.48", "Ir–Al 2.44", "Ir–Al 2.44", "Ir–Al 2.46", "Al–Ir 2.49", "Ir–Al 2.50"]}, "at_the_highest_point_r2SCAN": {"on_the_coarser_mesh_mJ_per_m2": 2043, "nearest_inequivalent_atoms": [{"element": "Ir", "height_ang": -3.35, "neighbours_ang": "2 Al at 2.562, 2 Al at 2.596, 4 Al at 2.645, 2 Ir at 2.991, 2 Ir at 2.999, 2 Ir at 3.054", "bader_charge_e": -2.3}, {"element": "Ir", "height_ang": -1.27, "neighbours_ang": "1 Al at 2.504, 2 Al at 2.531, 4 Al at 2.645, 2 Ir at 2.999, 2 Ir at 3.054", "bader_charge_e": -2.23}, {"element": "Al", "height_ang": 1.23, "neighbours_ang": "1 Ir at 2.504, 2 Ir at 2.596, 4 Ir at 2.645, 2 Al at 2.969, 2 Al at 3.054", "bader_charge_e": 2.14}, {"element": "Ir", "height_ang": 1.25, "neighbours_ang": "1 Al at 2.504, 2 Al at 2.531, 4 Al at 2.645, 2 Ir at 2.999, 2 Ir at 3.054", "bader_charge_e": -2.23}, {"element": "Al", "height_ang": 3.27, "neighbours_ang": "2 Ir at 2.531, 2 Ir at 2.622, 4 Ir at 2.645, 2 Al at 2.969, 2 Al at 3.026, 2 Al at 3.054", "bader_charge_e": 2.31}, {"element": "Ir", "height_ang": 3.33, "neighbours_ang": "2 Al at 2.562, 2 Al at 2.596, 4 Al at 2.645, 2 Ir at 2.991, 2 Ir at 2.999, 2 Ir at 3.054", "bader_charge_e": -2.3}], "cell_ang": [[3.054, 0.0, 0.0], [0.0, 4.318, 0.0], [-1.527, -2.159, 23.31]], "atoms_ang": ["Ir 0.000 2.159 0.985", "Al 1.527 0.000 0.987", "Ir 0.000 0.000 3.063", "Al 1.527 2.159 3.077", "Ir 0.000 2.159 5.146", "Al 1.527 0.000 5.158", "Ir 0.000 0.000 7.216", "Al 1.527 2.159 7.278", "Ir 0.000 2.159 9.297", "Al 1.527 0.000 9.315", "Ir 1.527 0.000 11.820", "Al 0.000 2.159 11.801", "Ir 1.527 2.159 13.901", "Al 0.000 0.000 13.839", "Ir 1.527 0.000 15.970", "Al 0.000 2.159 15.958", "Ir 1.527 2.159 18.053", "Al 0.000 0.000 18.039", "Ir 1.527 0.000 20.131", "Al 0.000 2.159 20.129", "Ir 1.527 2.159 22.213", "Al 0.000 0.000 22.213"]}}, "free_path": "It leapt 1.0 Å sideways between two points, past a ridge that wasn't calculated, so it gives no barrier.", "perfect_crystal_r2SCAN": {"space_group": "Pm-3m (221)", "unstrained_cell_to_which_the_indices_refer": {"a_ang": 2.994, "b_ang": 2.994, "c_ang": 2.994, "alpha": 90.0, "beta": 90.0, "gamma": 90.0}, "bulk_modulus_at_fixed_shape_and_sites_GPa": 250, "stress_xx_yy_zz_GPa_tension_positive": [6.4, 9.3, 0.0], "atoms": [{"element": "Ir", "neighbours_ang": "4 Al at 2.583, 4 Al at 2.644, 4 Ir at 3.000, 2 Ir at 3.054", "bader_charge_e": -2.31}, {"element": "Al", "neighbours_ang": "4 Ir at 2.583, 4 Ir at 2.644, 4 Al at 3.000, 2 Al at 3.054", "bader_charge_e": 2.31}]}, "run_times": ["r²SCAN relaxation of the perfect crystal, in the DFT code (2 atoms): 17 s on 8 vCPUs (AMD EPYC).", "a search of paths of slip on the learned potential PET-MAD (12 atoms): 19 s on 16 vCPUs (Intel Xeon).", "r²SCAN single points of the perfect crystal, in the DFT code (22 atoms): 408 s on 8 vCPUs (AMD EPYC).", "r²SCAN relaxations and single points along a slip, in the DFT code, 3 runs (22 atoms): 948 to 7,385 s each on 16 vCPUs (AMD EPYC 9755, Intel Xeon).", "PBEsol search for the perfect crystal's volume, in the DFT code (2 atoms): 5 s on 8 vCPUs (AMD EPYC).", "PBEsol single points on r²SCAN's structures, in the DFT code (22 atoms): 191 s on 16 vCPUs (Intel Xeon).", "RPBE search for the perfect crystal's volume, in the DFT code (2 atoms): 6 s on 8 vCPUs (AMD EPYC).", "RPBE single points on r²SCAN's structures, in the DFT code (22 atoms): 281 s on 16 vCPUs (AMD EPYC 9755).", "LDA search for the perfect crystal's volume, in the DFT code (2 atoms): 5 s on 8 vCPUs (AMD EPYC).", "LDA single points on r²SCAN's structures, in the DFT code (22 atoms): 353 s on 16 vCPUs (Intel Xeon)."]}